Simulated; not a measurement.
{"step": "CHCHCHC* → CHCHCH* + C*", "face": "tetragonal MoSi₂(112)", "method": "r²SCAN+rVV10 single points in two plane-wave PAW programs, our DFT code and VASP 6.6.1 (at 600 eV, mostly on its GW or hard potentials, with real-space projectors and from a rough start in RPBE), on a saddle and the minima on its two sides, as rev-vdW-DF2 made them from a learned potential's path. They share the slab of 84 atoms, the k-mesh and the smearing. Both values are without spin, so that they can be compared. rev-vdW-DF2 found no moment at the saddle, though r²SCAN may have a lower, magnetic state. The minima needn't be the lowest states of the reactants and products, and a star marks what is adsorbed. This tests the programs, and says nothing of the functional's own error.", "bonded": {"before": "C to 1 Mo and 2 Si; C to 1 Mo and 1 Si; C to 1 Si; C to 2 Si", "top": "C to 1 Mo and 2 Si; C to 1 Mo and 1 Si; C to 2 Si", "after": "C to 1 Mo and 2 Si; C to 1 Si; C to 2 Si"}, "top_above_the_minimum_before_it_eV": {"our DFT code": 1.632, "VASP": 1.632, "difference": "0.000 eV, 0.0% of their mean size"}, "top_above_the_minimum_after_it_eV": {"our DFT code": 0.768, "VASP": 0.764, "difference": "0.004 eV, 0.5% of their mean size"}, "run_times": ["r²SCAN+rVV10 single point on a slab in our DFT code, with a search for lower electronic states, 3 runs (91 atoms): 98 to 248 s each on 16 vCPUs (AMD EPYC, Intel Xeon)."]}